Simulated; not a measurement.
{"formula": "K2Ge4O7", "space_group": "P-3m1", "property": "orbital make-up of the electronic states", "method": {"name": "r²SCAN, with Löwdin's projections of the states", "program": "our DFT code", "known_error": "In our tests on 61 crystals, our DFT code and VASP agreed within 0.05 eV on a centre and 1 point on a share nine times in ten, but another choice of orbitals often changes a share by 10 to 60% of itself, and typically moves a centre by 0.1 eV, or by 0.3 for an early metal's d and 0.7 for a metal's p."}, "notes": ["Our DFT code projects the states on free atoms' orbitals, made orthogonal by Löwdin's method, and our own script averages over energy, so counts and shares are approximate.", "A shell's centre is the mean energy of the middle 80% of its filled states, over all its element's atoms, and its marks are the means around their 10% and 90% points. Its count includes its share of the bonds, so a formally empty shell has one too.", "What a shell has below the lowest energy that is counted, as in the 2s bands of N, O and F, is left out, so its count can be short.", "Energies are from the valence-band top, and states are counted down to −12 eV, or −17 for K 3p and Ge 4s. A shell may have gaps between its marks, so its centre is a mean and needn't be a level. Weight in a distant band can pull a mark far out, and the centre too.", "The shares of the highest filled and the lowest empty state are means over any states that are degenerate with them. Those within 0.3 eV can differ, since a flatter band nearby can outweigh that state.", "The rest of the states lies in shells that aren't named, such as most elements' outer s, or in no orbital, as between the atoms. Most metals' empty p shells aren't projected on, so their neighbours' counts and shares take in part of that weight.", "The remaining notes are on the crystal's structure and ground state.", "The gap in r²SCAN is typically 20 to 30% too narrow, by our tests."], "structure": {"cell": {"a": 5.541, "c": 7.918}, "sites": [["K", "2d", "1/3", "2/3", 0.4045], ["Ge", "2c", 0, 0, 0.2188], ["Ge", "2d", "1/3", "2/3", 0.8473], ["O", "1a", 0, 0, 0], ["O", "6i", 0.1717, 0.8283, 0.7068]], "relaxed_in": "r²SCAN", "starting_structure": "a guess, made by putting other elements into another crystal's structure, and relaxing or resizing it with learned potentials"}, "values": {"filled_shells": {"K 3p": {"electrons_per_atom": 6.0, "centre_eV": -12.46, "lower_mark_eV": -12.6, "upper_mark_eV": -12.3}, "Ge 4s": {"electrons_per_atom": 1.0, "centre_eV": -5.6, "lower_mark_eV": -9.5, "upper_mark_eV": -0.2}, "Ge 4p": {"electrons_per_atom": 1.2, "centre_eV": -3.86, "lower_mark_eV": -6.6, "upper_mark_eV": -0.3}, "O 2p": {"electrons_per_atom": 5.0, "centre_eV": -3.47, "lower_mark_eV": -7.0, "upper_mark_eV": -1.7}}, "shares_within_0.3_eV_of_the_valence_band_top_percent": {"O 2p": 37, "Ge 4s": 33, "Ge 4p": 26, "the rest": 4}, "shares_within_0.3_eV_of_the_conduction_band_bottom_percent": {"Ge 4p": 48, "O 2p": 13, "Ge 4s": 13, "the rest": 25}, "shares_of_the_highest_filled_state_percent": {"Ge 4s": 39, "O 2p": 37, "Ge 4p": 22, "the rest": 2}, "shares_of_the_lowest_empty_state_percent": {"Ge 4p": 60, "O 2p": 15, "Ge 4s": 8, "the rest": 17}}, "ground_state": {"method": "r²SCAN", "program": "our DFT code", "energy_above_hull_meV_per_atom": 0, "magnetic_order": "none"}, "notes_on_the_results": {"notes": ["The highest energy at which K 3p holds most of the states is −12.28 eV, and the next band begins 2.00 eV above that."]}, "run_times": {"this_property": ["Our DFT code, r²SCAN single point with density of states (13 atoms, 144 k-points, 1,008-point k-mesh for the density of states): 8 s on 16 vCPUs (AMD EPYC)."]}}